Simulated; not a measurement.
{"property": "binding of a point defect to a dislocation", "host": "Al", "host_structure": "fcc", "dislocation": "1/2⟨110⟩ edge dislocation", "burgers_vector": "1/2⟨110⟩, 2.84 Å long", "line": "⟨112⟩", "glide_plane": "{111}", "defect": "Mg in place of Al", "series": ["Substitutes for Al, and its vacancy, at the 1/2⟨110⟩ edge dislocation in Al, by defect", "Mg in place of Al at the dislocations of Al, by dislocation", "Substitutional Mg at the 1/2⟨110⟩ edge dislocation in fcc elements, by host"], "definition": "The defect's energy in the perfect crystal less that at its best place found at the core, each over the same cell without it, so that a positive value means attraction. The defect is defined by the atoms added and removed, and may take any shape.", "cell": "A periodic cell of 744 atoms, 9.8 Å long along the line, has two straight dislocations of opposite sign. Each lies 25 Å from the nearest other, and the cell was strained to cancel its mean normal stresses across the line, which leaves shear stresses of up to 0.4 GPa. Like dislocations repeat every 44 Å on a glide plane, which makes a split or spread core narrower than a lone one. One dislocation takes the defect.", "method": "Plane-wave PAW DFT in our DFT code, at 0 K, with no vibrations or spin–orbit coupling. Every run has a cutoff of 330 eV (the middle of its fade, and below the program's default for many elements) and Gaussian smearing of 0.25 eV. PBEsol relaxed the structures, at its own lattice. The values in r²SCAN and RPBE are single points on those, scaled to each one's own volume. Each supercell's energy follows our DFT code's search for lower electronic states, magnetic ones included. The reference is a perfect supercell of 288 atoms with the same length along the line. Forces are under 0.02 eV/Å, with the atoms over 11 Å across the line from the defect held, on a 1×1×2 k-mesh that is shifted by a quarter step. Half-shifted meshes of 2×2×7 and 3×3×7 in the two cells, run from the same moments with no new search, change PBEsol's binding by -0.02 eV, which is added to each method's value. They also decide between places within 0.08 eV.", "search": "At the core the learned potential PET-MAD made 45 relaxations, from unlike sites and from random leaps. DFT relaxed 6 structures: the lowest of those and some sites picked for their strain or bonding. The perfect crystal was searched likewise, with 1 in DFT.", "known_errors": "This kind of calculation narrowly missed its check against measurements. r²SCAN gave 9 of 13 bindings within a factor of 1.5 (median error 18%), while H in Al, N in Fe, O in Ta and Ag in Al were 36 to 70% too weak. Differences between like cases had 13 of 16 signs right, but a median error of 53%, where 50% was allowed. That covers only the hosts Al, Fe, Ni, Cu, Ag, Ta and W. In a test with embedded-atom potentials, this cell bound a vacancy 16% more strongly in Al and 26% more strongly in Cu than a cell over twice as wide. In 5 DFT repeats, a line at least half as long again changed the binding by 0.015 eV (3%) on average. In 11 random cases, a search twice as wide and from another seed changed none by over 0.03 eV (3%). On nine bindings in Al, Cu, Mo and W, eight of them in smaller cells, r²SCAN in VASP differed by 0.012 eV (2%) on average, and by at most 0.035 eV (9%). On 27 in Al, Nb and Ta it differed by 0.029 eV (4%) on average, and most for Fe, whose moments differed too: by 0.12 eV (14%) in Ta, and by 0.23 eV in Nb, where our DFT code found no binding. In 58 tests of r²SCAN, PBEsol and RPBE on small cells, these settings gave forces within 0.5% of those at 600 eV with the default cores.", "binding_energy_eV": {"PBEsol": 0.17, "r²SCAN": 0.22, "RPBE": 0.18}, "agreement": "All find attraction. They span 0.05 eV, or 26% of their mean size.", "by_place": {"about": "PBEsol's binding at each unlike place that it relaxed, on the relaxations' mesh, plus the finer meshes' change of the best place's binding. So the other rows can be 0.1 eV off.", "columns": ["x from the core's middle (Å)", "y", "the clean site's volume (% over the crystal's)", "nearest atoms", "binding (eV)"], "rows": [[-2.5, 1.3, 8.0, "13 Al at 2.80–3.43 Å", 0.17], [2.2, 1.3, 7.9, "13 Al at 2.81–3.46 Å", 0.18], [3.8, 1.4, 7.7, "13 Al at 2.81–3.31 Å", 0.17], [3.4, -12.7, 0.0, "12 Al at 2.86–2.88 Å", 0.0, "between the dislocations"], [3.3, -3.4, -2.4, "12 Al at 2.76–2.95 Å", -0.08], [4.6, -0.9, -1.9, "12 Al at 2.72–3.40 Å", -0.11]]}, "structures_in_PBEsol": {"about": "Of the main states. Atoms are given in Å from the guest, with z along the line, and at the core y normal to {111}. The crystal's nearest neighbours are 2.84 Å apart. A Löwdin charge depends on its basis, and suits only a comparison of the two places.", "clean_core": {"atoms_unlike_the_crystal's_by_common_neighbour_analysis_in_4.92_ang_of_line": {"hcp": 7, "other": 8}}, "at_the_core": {"ang_from_the_core's_middle": 2.8, "side": "away from the extra half-plane (stretched)", "clean_site's_Voronoi_volume_percent_over_the_crystal's": 8.0, "nearest_atoms": "13 Al at 2.80–3.43 Å", "ang_off_its_site": 0.04, "host_atoms_that_moved_over_0.3_bonds": 0, "Lowdin_charge_e": 1.46, "moment_added_to_the_cell_muB": 0.0, "atoms": ["Mg 0.00 0.00 0.00", "Al 0.38 -2.44 -1.33", "Al -1.50 2.36 0.64", "Al -0.99 -2.40 1.24", "Al 1.63 2.30 0.68", "Al -1.66 0.05 2.38", "Al 0.06 2.29 -1.81", "Al 1.59 0.02 -2.47", "Al 1.66 0.03 2.54", "Al -1.62 0.08 -2.60", "Al 1.69 -2.34 1.12", "Al -3.15 0.14 -0.17", "Al 3.16 0.03 0.04", "Al -2.28 -2.26 -1.19", "Al 0.05 2.26 3.09", "Al 3.04 -2.33 -1.35", "Al -2.98 2.41 -1.86"]}, "in_the_perfect_crystal": {"nearest_atoms": "12 Al at 2.87 Å", "ang_off_its_site": 0.0, "host_atoms_that_moved_over_0.3_bonds": 0, "Lowdin_charge_e": 1.48, "moment_added_to_the_cell_muB": 0.0, "atoms": ["Mg 0.00 0.00 0.00", "Al 1.44 0.00 2.48", "Al -1.44 0.00 -2.48", "Al -1.44 0.00 2.49", "Al 1.44 0.00 -2.49", "Al 2.87 0.00 0.00", "Al -2.87 0.00 0.00", "Al -1.44 -2.35 -0.83", "Al 1.44 2.35 0.83", "Al 1.43 -2.35 -0.83", "Al -1.43 2.35 0.83", "Al 0.00 -2.35 1.66", "Al 0.00 2.35 -1.66", "Al 2.84 -2.32 1.64", "Al -2.84 2.32 -1.64", "Al 0.00 -2.32 -3.28", "Al 0.00 2.32 3.28", "Al -2.84 -2.32 1.64", "Al 2.84 2.32 -1.64"]}}, "run_times": ["PBEsol relaxation of the host alone in the dipole's cell, with a search for lower electronic states, in our DFT code (744 atoms): 41 s on one H100.", "a search of a defect's sites and shapes, with the learned potential PET-MAD, 2 runs (288 to 744 atoms): 76 to 142 s each on 16 vCPUs (Intel Xeon).", "PBEsol relaxation of the defect in the dipole's cell, with a search for lower electronic states, in our DFT code, 4 runs (744 atoms): 40 to 47 s each on one H200.", "PBEsol relaxation of the defect in the dipole's cell, with a search for lower electronic states, in our DFT code, 2 runs (744 atoms): 48 to 49 s each on one H100.", "PBEsol single point of the host alone in the dipole's cell, on a finer mesh, in our DFT code (744 atoms): 31 s on one H100.", "PBEsol single point of the defect in the dipole's cell, on a finer mesh, in our DFT code, 2 runs (744 atoms): 34 s each on one H100.", "PBEsol single point of the defect in the dipole's cell, on a finer mesh, in our DFT code (744 atoms): 33 s on one H200.", "r²SCAN single point of the defect in the dipole's cell, with a search for lower electronic states, in our DFT code (744 atoms): 49 s on one H100.", "r²SCAN single point of the host alone in the dipole's cell, with a search for lower electronic states, in our DFT code (744 atoms): 47 s on one H100.", "RPBE single point of the defect in the dipole's cell, with a search for lower electronic states, in our DFT code (744 atoms): 35 s on one H200.", "RPBE single point of the host alone in the dipole's cell, with a search for lower electronic states, in our DFT code (744 atoms): 30 s on one H200.", "PBEsol relaxation of the host alone in the perfect supercell, with a search for lower electronic states, in our DFT code (288 atoms): 209 s on 8 vCPUs (AMD EPYC).", "PBEsol relaxation of the defect in the perfect supercell, with a search for lower electronic states, in our DFT code (288 atoms): 269 s on 8 vCPUs (AMD EPYC).", "PBEsol single point of the host alone in the perfect supercell, on a finer mesh, in our DFT code (288 atoms): 161 s on 32 vCPUs (AMD EPYC).", "PBEsol single point of the defect in the perfect supercell, on a finer mesh, in our DFT code (288 atoms): 188 s on 32 vCPUs (AMD EPYC).", "r²SCAN single point of the defect in the perfect supercell, with a search for lower electronic states, in our DFT code (288 atoms): 339 s on 8 vCPUs (AMD EPYC).", "r²SCAN single point of the host alone in the perfect supercell, with a search for lower electronic states, in our DFT code (288 atoms): 309 s on 8 vCPUs (AMD EPYC).", "RPBE single point of the defect in the perfect supercell, with a search for lower electronic states, in our DFT code (288 atoms): 267 s on 8 vCPUs (AMD EPYC).", "RPBE single point of the host alone in the perfect supercell, with a search for lower electronic states, in our DFT code (288 atoms): 231 s on 8 vCPUs (AMD EPYC)."]}